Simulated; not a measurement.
{"formula": "Fr2NaMnAs2", "space_group": "Ibam", "property": "plasma frequency and Fermi velocity", "method": {"name": "r²SCAN+rVV10", "program": "The DFT code and BoltzTraP2 26.3.1", "known_error": "In our tests on 28 metals, its plasma frequencies missed the measured ones by 13% in the median and were mostly too high, most of all in the magnets Fe and FeSn, at 1.7 and 2.6 times the measured."}, "notes": ["BoltzTraP2 interpolated the bands from 1734 irreducible k-points. The sums over the Fermi surface are at 300 K, without spin–orbit coupling. The plasma frequency is Drude's, unscreened. All electrons are taken to have one mean free path λ, which isn't calculated. Correlations that make electrons heavier are left out.", "These are the figures of the magnetic order that is given, and can change much with that order.", "The remaining notes are on the crystal's structure and ground state.", "Nearly all the compounds of Fr from which the hull is built are copies of like elements' compounds, so a missing competing phase is likelier than usual.", "r²SCAN+rVV10 can give a metal moments that are too large, or that the real one lacks, and can choose the wrong order."], "caution": "Some of these results are doubtful; see the notes after them.", "values": {"plasma_frequency_eV": 1.34, "rms_fermi_velocity_1e5_m_per_s": 3.23, "resistivity_times_mean_free_path_1e-16_ohm_m2": 94.3, "lowest_plasma_frequency_eV": 0.61, "highest_plasma_frequency_eV": 1.96, "resistivity_times_mean_free_path_along_best_axis_1e-16_ohm_m2": 46.8, "resistivity_times_mean_free_path_along_worst_axis_1e-16_ohm_m2": 324, "spin_polarisation_of_current_percent": 100}, "structure": {"cell": {"a": 6.951, "b": 16.47, "c": 6.695}, "sites": [["Fr", "8j", 0.2246, 0.1758, 0], ["Na", "4a", 0, 0, 0.25], ["Mn", "4b", 0.5, 0, 0.25], ["As", "8j", 0.2019, 0.421, 0]], "relaxed_in": "r²SCAN+rVV10", "starting_structure": "a guess, made by putting other elements into another crystal's structure, with its cell estimated from like compounds, by learned potentials and a fit to DFT's volumes"}, "ground_state": {"method": "r²SCAN+rVV10", "program": "dft", "energy_above_hull_meV_per_atom": 9, "magnetic_order": "ferromagnetic", "kind_of_order_is_decided_in_this_method": false}, "notes_on_the_results": {"notes": ["The plasma frequency is 1.96 eV along c, 1.08 along a and 0.61 along b, with a root mean square of 1.34.", "The resistivity times λ is 46.8 × 10⁻¹⁶ Ω m² along c, 136 along a and 324 along b, with a harmonic mean of 94.3.", "The mean plasma frequency is 1.34 eV for the majority spin and 0.00 eV for the minority spin, which add in squares. In these sums the two spins have 0.21 and 0.00 states per eV and atom. With one relaxation time, the current's spin polarisation is 100%, in favour of the majority spin.", "In this method it has few carriers, whose number rests on a slight overlap of the bands, so these figures are only rough.", "The remaining notes are on the crystal's structure and ground state.", "The magnetic order is undecided, since the lowest states are too close to rank with confidence."]}, "run_times": {"this_property": ["r²SCAN+rVV10 single point with band energies, 11 runs (12 atoms, 256 k-points, spin-polarised): from 1.9 min (bands at 40 k-points) to 6.1 min (bands at 638 k-points) on 16 vCPUs, summing to 42 min.", "BoltzTraP2, band interpolation and Boltzmann transport, 5 runs (12 atoms, 6 bands): from 3 s (40 irreducible k-points) to 17 s (1,734 irreducible k-points) on 4 vCPUs (AMD EPYC), summing to 33 s.", "Together these used 11 vCPU-hours."]}}